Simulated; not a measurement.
{"formula": "La4NiB14", "space_group": "P4/mnc", "property": "orbital make-up of the electronic states", "method": {"name": "r²SCAN, with Löwdin's projections of the states", "program": "our DFT code", "known_error": "In our tests on 61 crystals, our DFT code and VASP agreed within 0.05 eV on a centre and 1 point on a share nine times in ten, but another choice of orbitals often changes a share by 10 to 60% of itself, and typically moves a centre by 0.1 eV, or by 0.3 for an early metal's d and 0.7 for a metal's p."}, "notes": ["Our DFT code projects the states on free atoms' orbitals, made orthogonal by Löwdin's method, and our own script averages over energy, so counts and shares are approximate.", "A shell's centre is the mean energy of the middle 80% of its filled states, over all its element's atoms, and its marks are the means around their 10% and 90% points. Its count includes its share of the bonds, so a formally empty shell has one too.", "Energies are from the Fermi level, and states are counted down to −12 eV, or −17 for La 5d and B 2p. A shell may have gaps between its marks, so its centre is a mean and needn't be a level. Weight in a distant band can pull a mark far out, and the centre too.", "Densities of states are of both spins, and are converged to about 5%, except beside narrow peaks and in dips. Those at the Fermi level are averaged over about 0.1 eV, so beside a steep edge they take in its tail.", "The rest of the states lies in shells that aren't named, such as most elements' outer s, or in no orbital, as between the atoms. Most metals' empty p shells aren't projected on, so their neighbours' counts and shares take in part of that weight.", "The d shell of La is wide enough to take in part of the neighbours' states, so its weight in the filled states and at the Fermi level can be too high.", "The f shell of La is empty in the free atom, so its count is mixed in from other states, and its weight in the filled states and at the Fermi level depends much on the projection."], "structure": {"cell": {"a": 7.471, "c": 7.947}, "sites": [["La", "8h", 0.1908, 0.3293, 0], ["Ni", "2a", 0, 0, 0], ["B", "4e", 0, 0, 0.3886], ["B", "8g", 0.0944, 0.5944, 0.25], ["B", "16i", 0.0403, 0.8301, 0.2361]], "relaxed_in": "r²SCAN", "starting_structure": "a guess, made by putting other elements into another crystal's structure, and relaxing or resizing it with learned potentials"}, "values": {"filled_shells": {"La 5d": {"electrons_per_atom": 2.0, "centre_eV": -3.52, "lower_mark_eV": -9.3, "upper_mark_eV": -0.5}, "La 4f": {"electrons_per_atom": 0.2, "centre_eV": -2.47, "lower_mark_eV": -6.5, "upper_mark_eV": -0.4}, "Ni 3d": {"electrons_per_atom": 8.7, "centre_eV": -2.58, "lower_mark_eV": -3.9, "upper_mark_eV": -1.0}, "B 2p": {"electrons_per_atom": 2.4, "centre_eV": -4.18, "lower_mark_eV": -11.0, "upper_mark_eV": -1.1}}, "states_at_the_fermi_level_per_eV_per_atom": 0.16, "mean_states_per_eV_per_atom_in_ranges_from_the_fermi_level": {"−1.5 to 0 eV": 0.33, "−0.3 to 0 eV": 0.23, "0 to 0.3 eV": 0.26, "0 to 1.5 eV": 0.19}, "shares_at_the_fermi_level_percent": {"B 2p": 45, "La 5d": 31, "Ni 3d": 13, "La 4f": 6, "the rest": 5}, "states_at_the_fermi_level_per_eV_per_atom_of_its_element": {"La 5d": 0.24, "La 4f": 0.05, "Ni 3d": 0.42, "B 2p": 0.098}}, "ground_state": {"method": "r²SCAN", "program": "our DFT code", "energy_above_hull_meV_per_atom": 85, "magnetic_order": "none"}, "notes_on_the_results": {"notes": ["Within 1.5 eV of the Fermi level the density of states, per eV and atom and averaged over about 0.1 eV, is highest (0.47) at −0.80 eV. Within 1.5 eV of the Fermi level it is lowest (0.13) at +1.15 eV."]}, "run_times": {"this_property": ["Our DFT code, r²SCAN single point with density of states (38 atoms, 5×5×5 k-mesh, 9×9×9 k-mesh for the density of states): 80 s on 16 vCPUs (Intel Xeon)."]}}